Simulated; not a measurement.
{"title": "Diffusion of Sn through Ti₃SiC₂, as an interstitial", "series": ["Guests in Ti₃SiC₂, between the sites", "Sn in conducting carbides, between the sites"], "method": "Plane-wave PAW DFT in our DFT code, in a neutral periodic cell of the ideal crystal, of fixed size, at 0 K, with no zero-point energy or spin–orbit coupling. The learned potential PET-OMat-S 1.0 proposed starting structures, and gives none of the values. r²SCAN relaxed them with quicker settings: a 2×2×2 k-mesh, a smearing of 0.2 eV, coarser grids, larger cores for a host's late metals, and plane waves that fade out around 390 eV. r²SCAN's energies are single points at those structures, on a 6×6×4 mesh (interpolated from a coarser one) with that cutoff at 390 eV and a search for lower electronic and magnetic states, and are extrapolated from a smearing of 0.1 eV to none. PBEsol, RPBE and optB86b-vdW gave single points on the coarse mesh, with spin only where r²SCAN has moments and with those structures stretched to each one's own lattice, and take r²SCAN's correction for the mesh.", "search": "The potential found 24 forms and tried 111 paths between them. r²SCAN then made 20 relaxations, screened the saddles that could matter by single points, and made 29 climbing-image elastic bands, from bent starts. No saddle's vibrations were calculated. The search lets the guest push out a host atom that stays near, but adds no other defect to the ideal crystal. This is diffusion through the perfect lattice, while in a real film grain boundaries are often much faster.", "definitions": "The migration barrier is the highest saddle of the lowest path found on which the guest can travel without end, over the defect's lowest form. The highest saddle over the guest's own element is the solution energy plus the barrier. The guest comes from white (β) Sn. The host's formation energy takes its carbon from diamond. A relaxation volume is by how much the defect would swell the crystal at a fixed shape (which the bulk modulus also assumes), and directions are on the conventional cell's three axes.", "known_errors": "Interstitials' barriers in compounds haven't been checked against measurements. In tests, a final mesh 1.6 times as dense moved 9 barriers by 0.01 eV on average (0.4% of their size, and 0.03 eV at most), and 21 vacancies' formation energies by 0.03 eV on average (1.4% of their size, and 0.13 eV at most). Cells of twice the size moved 14 barriers by 0.09 eV on average (3.0% of their size, and 0.39 eV at most), and 12 vacancies' formation energies by 0.07 eV on average (2.3% of their size, and 0.29 eV at most). VASP in our DFT code's place moved 7 barriers by 0.01 eV on average (0.3% of their size, and 0.02 eV at most), and 4 vacancies' formation energies by 0.01 eV on average (0.3% of their size, and 0.02 eV at most). The search can miss a lower path or form. Of 53 routes that a test searched again, twice as hard and with other potentials, 4 ended with a saddle or a resting form over 0.1 eV lower, and 2 with one that much higher, by up to 23% of the barrier. ", "host": {"name": "Ti₃SiC₂", "structure": "layered MAX phase", "space_group": "P6_3/mmc (194)", "r²SCAN lattice constants, Å": [3.067, 3.067, 17.681], "r²SCAN bulk modulus, GPa": 193, "supercell": "192 sites, at least 12.27 Å from their images", "formation energy, eV per atom": {"r²SCAN": -0.97, "PBEsol": -0.93, "RPBE": -0.86, "optB86b-vdW": -0.93}, "r²SCAN mean Bader charges, e": {"Ti": 1.62, "Si": -1.04, "C": -1.92}}, "values": {"migration barrier, eV": {"r²SCAN": 1.38, "PBEsol": 1.41, "RPBE": 1.34, "optB86b-vdW": 1.38}, "solution energy, eV": {"r²SCAN": 1.5, "PBEsol": 1.48, "RPBE": 1.61, "optB86b-vdW": 1.7}, "highest saddle over the guest's own element, eV": {"r²SCAN": 2.88, "PBEsol": 2.88, "RPBE": 2.94, "optB86b-vdW": 3.08}, "directions": "That barrier is for travel within the (0 0 1) plane or any equivalent. No way in all three dimensions was established.", "agreement": "r²SCAN, PBEsol, RPBE and optB86b-vdW put the migration barrier from 1.34 to 1.41 eV, a spread of 5% of r²SCAN's value."}, "rates": {"about": "Each is log₁₀ of a rate in s⁻¹, as ν exp(−E/kT) with that functional's energy. ν is 1.8 THz, the frequency in a sine-shaped well of the limiting hop's r²SCAN height, length and mass. That leaves out the entropy and the number of equivalent hops, which can add two or more decades, and an error of 0.1 eV is 0.75 decades at 400 °C.", "one interstitial's passages over the highest saddle": {"100 °C": {"r²SCAN": -6.3, "PBEsol": -6.8, "RPBE": -5.8, "optB86b-vdW": -6.4}, "400 °C": {"r²SCAN": 2.0, "PBEsol": 1.7, "RPBE": 2.3, "optB86b-vdW": 1.9}, "800 °C": {"r²SCAN": 5.8, "PBEsol": 5.6, "RPBE": 6.0, "optB86b-vdW": 5.8}}}, "the lowest form, in r²SCAN": {"form": "The guest is on a site of Si, 0.06 Å from its centre. Empty or shared site: Si (3.0 Å from the guest). An atom of Si (3.1 Å from the guest) lies off the sites, 2.37 Å from an atom of Si. An atom of Si (4.3 Å from the guest) lies off the sites, 2.31 Å from an atom of Si.", "guest's nearest atoms' distances, Å": {"Ti": [2.76, 2.76, 2.76, 2.76, 2.8, 2.8], "Si": [3.05, 3.08, 3.1, 3.14, 3.15, 3.3]}, "guest's Bader charge, e": -0.72, "guest's Bader volume, Å³": 23.7, "guest's moment, μB": 0.0, "relaxation volume, Å³": 16.9, "atoms around the guest (x y z from it, Å)": "Ti -0.05 -1.79 2.10; Ti -0.05 -1.79 -2.10; Ti 1.48 0.96 -2.13; Ti 1.48 0.96 2.13; Ti -1.61 0.92 2.10; Ti -1.61 0.92 -2.10; Si 1.35 -2.73 0.00; Si -3.07 0.09 0.00; Si -1.56 -2.68 0.00; Si -1.69 2.65 0.00; Si 2.90 1.22 0.00; Si 1.29 3.03 0.00"}, "the highest saddle, in r²SCAN": {"on a hop in which": "an atom of Si moves 3.28 Å, an atom of Si moves 3.23 Å, the guest moves 3.12 Å, an atom of Si moves 1.96 Å, an atom of Si moves 1.5 Å and an atom of Si moves 1.49 Å", "guest's nearest atoms' distances, Å": {"Ti": [2.59, 2.59, 2.91, 2.91, 2.91, 2.91], "Si": [2.64, 2.64, 2.67, 2.97], "C": [3.24, 3.24]}, "guest's Bader charge, e": -0.54, "guest's Bader volume, Å³": 21.4, "guest's moment, μB": 0.0, "relaxation volume, Å³": 19.9, "atoms around the guest (x y z from it, Å)": "Ti -1.15 -0.67 -2.22; Ti -1.15 -0.67 2.22; Si -1.15 2.37 0.00; Si 1.48 -2.19 0.00; Si 2.34 1.29 0.00; Ti 0.45 2.02 -2.04; Ti 0.45 2.02 2.04; Ti 1.98 -0.63 -2.04; Ti 1.98 -0.63 2.04; Si -2.57 -1.49 0.00; C 0.44 0.25 -3.20; C 0.44 0.25 3.20"}, "path": {"about": "Energies here are r²SCAN's with the quicker settings, over form A, which is the lowest with the final ones. These hops can be repeated without end, and each round advances the guest by 2.66 Å along [1 2 0] on average.", "forms": {"A": {"energy, eV": 0.0, "form": "The guest is on a site of Si, 0.06 Å from its centre. Empty or shared site: Si (3.0 Å from the guest). An atom of Si (3.1 Å from the guest) lies off the sites, 2.37 Å from an atom of Si. An atom of Si (4.3 Å from the guest) lies off the sites, 2.31 Å from an atom of Si."}}, "hops": [{"from": "A", "to": "A", "in which": "an atom of Si moves 3.28 Å, an atom of Si moves 3.23 Å, the guest moves 3.12 Å, an atom of Si moves 1.96 Å, an atom of Si moves 1.5 Å and an atom of Si moves 1.49 Å", "top, eV": 1.37}]}, "run_times": ["r²SCAN relaxation of the perfect supercell, in our DFT code (192 atoms): 189 s on 16 vCPUs (AMD EPYC).", "r²SCAN single points at the full cutoff, on the fine mesh with a search for lower electronic states, and on the coarse mesh, in our DFT code (192 atoms): 1,131 s on 32 vCPUs (AMD EPYC).", "single points in PBEsol, RPBE, optB86b-vdW, in our DFT code (192 atoms): 349 s on 8 vCPUs (AMD EPYC).", "relaxations of a reference crystal or molecule in each functional, in our DFT code, 10 runs (2 to 12 atoms): 4 to 49 s each on 8 vCPUs (AMD EPYC).", "a search for forms and paths with the learned potential PET-OMat-S 1.0, which only proposes structures (193 atoms): 2,678 s on 8 vCPUs (AMD EPYC).", "a stretch of the search for the lowest path, which is many r²SCAN relaxations and elastic bands, in our DFT code (193 atoms): 1,481 s on one H100.", "r²SCAN single points at the full cutoff, on the fine mesh with a search for lower electronic states, and on the coarse mesh, in our DFT code, 3 runs (193 atoms): 48 to 55 s each on one H100.", "single points in PBEsol, RPBE, optB86b-vdW, in our DFT code (193 atoms): 32 s on one H100."]}